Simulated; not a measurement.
{"property": "how strain changes a point defect's energies", "host": "monoclinic ZrO2", "formula": "ZrO2", "defect": "Nb on a site of Zr paired with an interstitial H", "symbol": "Nb_Zr–H_i", "method": "Plane-wave PAW DFT, in a supercell of 144 sites with one k-point away from Γ, Gaussian smearing of 0.01 eV and no symmetry, at 0 K and without vibrations, dispersion or spin–orbit coupling. Each charge starts from its own lowest site, structure and spin, which a search of many sites, rebonded shapes and random moves had found in r²SCAN and HSE06, without strain and with an older build. HSE06 relaxed the atoms to 0.005 eV/Å without strain, and to 0.01 at each strain of the series. DD-r²SCAN and r²SCAN each moved the atoms again, without strain. Each method has its own lattice and elastic constants, and its cutoff's middle is 510 eV in HSE06, 570 eV in DD-r²SCAN and 570 eV in r²SCAN. DD-r²SCAN is a dielectric-dependent global hybrid on r²SCAN, whose 20.6% of exact exchange is the inverse of r²SCAN's optical permittivity. Each relaxed cell was searched for lower electronic states, with an open shell's net spin held. A strained one starts from the unstrained structure and magnetic order, so another form may come lower under strain. Dipoles come from the stress less the perfect supercell's, averaged over the defect's own symmetry. Charged formation energies have Kumagai and Oba's correction, with r²SCAN's static permittivity and its slope in the strain. Their dipoles take the band edge's own slope, in place of the program's estimated offset.", "known_error": "Against measurements, and as a share of their mean size, HSE06 missed the volumes of 12 dopants in Si, Ge, GaAs and diamond by 20% on average, the pressure shifts of 16 levels in Si, Ge, GaAs and InP by 19%, and the traceless dipoles of 6 defects in Si and diamond by 26%, with every clear sign right. Most of those levels' shifts are largely the band's own. No other host was checked, and so no oxide or nitride.", "definitions": "Strain and stress are positive in tension. The conventional cell's a lies along x and its b in the plane of x and y, and tensors are listed as xx, yy, zz, yz, xz and xy. The elastic dipole is minus the formation energy's slope in the strain, with the atoms' chemical potentials fixed. The relaxation volume is that energy's slope in the pressure, where 1 Å³ is 6.24 meV/GPa. It's the crystal's change of volume at a fixed number of sites. An atom's listed neighbours are only its nearest, and may leave out bonds that are over about a tenth longer. A charged defect's values depend on where its electrons go, and have the Fermi level tied to the valence band's top unless they name the conduction band. Where a strain splits either edge, dipoles and slopes take its mean, while the series takes the highest valence state and the lowest conduction one. Under biaxial strain the crystal is a film on the named plane with a free face, and under uniaxial stress a bar along the named direction with free sides, both by linear elasticity. The values hold only for the printed form and its copies under the host's symmetry. Any form on an unlike site or along an unlike bond wasn't strained, though it can lie close in energy and have slopes of the other sign.", "notes": ["By the search it can also take the charge -2 and +2, at which it wasn't strained.", "All the methods share a supercell and k-point that needn't have the host's symmetry. Where an unpaired electron has nearly equal orbitals to choose from, that can pick one or turn the dipole."], "host_crystal": {"space_group": "P2_1/c", "a_b_c_Å": {"HSE06": [5.15, 5.197, 5.323], "DD-r²SCAN": [5.135, 5.199, 5.305], "r²SCAN": [5.153, 5.225, 5.33]}, "β_in_HSE06_degrees": 99.6, "volume_per_atom_Å3": {"HSE06": 11.71, "DD-r²SCAN": 11.65, "r²SCAN": 11.8}, "bulk_modulus_GPa": {"HSE06": 203, "DD-r²SCAN": 185, "r²SCAN": 176}, "elastic_constants_in_HSE06_GPa": {"C11": 344, "C12": 177, "C13": 107, "C15": 45, "C22": 393, "C23": 170, "C25": -6, "C33": 293, "C35": 1, "C44": 87, "C46": -10, "C55": 92, "C66": 130}, "band_gap_eV": {"HSE06": 5.3, "DD-r²SCAN": 6.02, "r²SCAN": 4.15}, "gap_under_pressure_meV_per_GPa": {"HSE06": -3.6, "DD-r²SCAN": 1.9, "r²SCAN": 0.8}, "dipole_to_add_per_unit_charge_for_the_conduction_band_in_HSE06_eV": [0.1, 3.7, -3.5, 0.0, -2.1, 0.0]}, "states": [{"charge": 1, "net_spin_μB": 1, "structure_in_HSE06": {"point_group_within_0.04_Å": "1", "in_words": "One Nb has 7 O at 2.05 to 2.20 Å and 1 H at 2.33 Å, and lies 0.15 Å from a site of Zr, which in the perfect crystal has 7 neighbours at a mean 2.15 Å. One H lies between the sites, with 1 O at 0.97 Å. The largest moments, in μB, are 0.76 on Nb.", "nearest_atoms_Å": ["Nb 1.16 0.10 -0.19", "H -1.14 -0.12 0.16", "O -0.74 -0.89 -0.29", "O -0.17 1.47 0.56", "O 0.33 0.65 -2.00", "O 2.65 1.16 -1.17", "O 1.68 -1.39 1.22", "O 2.16 1.07 1.44", "O 2.12 -1.49 -1.38"]}, "Bader_charges_and_volumes_in_HSE06": "Nb +2.57 e and 10.2 Å³; H +0.60 e and 1.6 Å³; the perfect host's O -1.36 e and 12.7 Å³; the perfect host's Zr +2.73 e and 9.8 Å³", "elastic_dipole_eV": {"HSE06": [-3.0, 0.1, -1.6, -0.5, -0.8, 2.9], "DD-r²SCAN": [-4.1, 0.1, -3.4, -0.4, -0.5, 3.0], "r²SCAN": [-3.7, 0.0, -3.0, -0.3, -0.6, 2.9]}, "relaxation_volume_Å3": {"HSE06": -1.4, "DD-r²SCAN": -3.0, "r²SCAN": -2.8}, "relaxation_volume_with_the_Fermi_level_at_the_conduction_band_Å3": {"HSE06": -2.0, "DD-r²SCAN": -2.7, "r²SCAN": -2.7}, "slopes_of_the_formation_energy": {"meV_per_%_of_biaxial_strain": {"(0 0 1)": {"HSE06": 11, "DD-r²SCAN": 3, "r²SCAN": 4}}, "meV_per_%_of_strain_under_uniaxial_stress": {"[1 0 0]": {"HSE06": 25, "DD-r²SCAN": 37, "r²SCAN": 32}}}}, {"charge": 0, "net_spin_μB": 0, "structure_in_HSE06": {"point_group_within_0.1_Å": "1", "in_words": "One Nb has 1 H at 1.70 Å and 7 O at 1.96 to 2.31 Å, and lies on a site of Zr, which in the perfect crystal has 7 neighbours at a mean 2.15 Å. One H lies between the sites, with 1 Nb at 1.70 Å.", "nearest_atoms_Å": ["Nb 0.37 -0.05 -0.76", "H -0.37 0.05 0.76", "O -1.22 1.03 -1.11", "O -0.64 -1.73 -0.30", "O 1.18 1.45 0.51", "O -0.32 -0.70 -2.67", "O 1.98 -1.15 -1.78", "O 1.61 -1.10 0.77", "O 1.52 1.48 -2.05"]}, "Bader_charges_and_volumes_in_HSE06": "Nb +2.72 e and 9.1 Å³; H -0.30 e and 5.2 Å³", "elastic_dipole_eV": {"HSE06": [-2.1, -1.0, -5.3, 1.4, 0.0, 0.7], "DD-r²SCAN": [-2.0, -1.5, -4.6, 1.3, 0.0, 0.7], "r²SCAN": [-1.7, -1.6, -4.1, 1.4, -0.2, 0.7]}, "relaxation_volume_Å3": {"HSE06": -2.7, "DD-r²SCAN": -3.0, "r²SCAN": -2.7}, "slopes_of_the_formation_energy": {"meV_per_%_of_biaxial_strain": {"(0 0 1)": {"HSE06": -20, "DD-r²SCAN": -11, "r²SCAN": -9}}, "meV_per_%_of_strain_under_uniaxial_stress": {"[1 0 0]": {"HSE06": 10, "DD-r²SCAN": 12, "r²SCAN": 7}}}}, {"charge": -1, "net_spin_μB": 1, "structure_in_HSE06": {"point_group_within_0.04_Å": "1", "in_words": "One Nb has 1 H at 1.78 Å and 7 O at 2.08 to 2.32 Å, and lies on a site of Zr, which in the perfect crystal has 7 neighbours at a mean 2.15 Å. One H lies between the sites, with 1 Nb at 1.78 Å and 1 Zr at 2.22 Å. The host's other largest moves are O by 0.34 Å. The largest moments, in μB, are 0.78 on Nb.", "nearest_atoms_Å": ["Nb 0.35 0.00 -0.82", "H -0.35 0.00 0.82", "O -1.37 1.12 -1.18", "O -0.74 -1.73 -0.36", "O 1.09 1.56 0.50", "O -0.36 -0.62 -2.75", "Zr -0.12 -2.05 1.62", "O 1.62 -1.07 0.70", "O 1.96 -1.12 -1.91", "O 1.46 1.57 -2.12"]}, "Bader_charges_and_volumes_in_HSE06": "Nb +2.39 e and 10.4 Å³; H -0.40 e and 5.6 Å³", "elastic_dipole_eV": {"HSE06": [4.1, 1.0, -5.1, 2.2, -1.8, 0.7], "DD-r²SCAN": [5.1, 0.7, -2.6, 2.1, -1.8, 0.8], "r²SCAN": [4.8, 0.3, -2.4, 2.1, -2.0, 0.7]}, "relaxation_volume_Å3": {"HSE06": -0.2, "DD-r²SCAN": 1.1, "r²SCAN": 1.2}, "relaxation_volume_with_the_Fermi_level_at_the_conduction_band_Å3": {"HSE06": 0.3, "DD-r²SCAN": 0.8, "r²SCAN": 1.1}, "slopes_of_the_formation_energy": {"meV_per_%_of_biaxial_strain": {"(0 0 1)": {"HSE06": -107, "DD-r²SCAN": -90, "r²SCAN": -82}}, "meV_per_%_of_strain_under_uniaxial_stress": {"[1 0 0]": {"HSE06": -53, "DD-r²SCAN": -59, "r²SCAN": -59}}}}], "levels": [{"transition": "(+1/0)", "above_the_valence_band_eV": {"HSE06": 3.65, "DD-r²SCAN": 4.04, "r²SCAN": 2.69}, "growth_of_its_distance_from_the_valence_band_meV_per_GPa": {"HSE06": -8, "DD-r²SCAN": 0, "r²SCAN": 1}, "growth_of_its_distance_from_the_conduction_band_meV_per_GPa": {"HSE06": 5, "DD-r²SCAN": 2, "r²SCAN": 0}}, {"transition": "(0/-1)", "above_the_valence_band_eV": {"HSE06": 4.24, "DD-r²SCAN": 4.59, "r²SCAN": 3.57}, "growth_of_its_distance_from_the_valence_band_meV_per_GPa": {"HSE06": 16, "DD-r²SCAN": 26, "r²SCAN": 24}, "growth_of_its_distance_from_the_conduction_band_meV_per_GPa": {"HSE06": -19, "DD-r²SCAN": -24, "r²SCAN": -23}}], "agreement_of_the_methods": "Each of the defect's volumes and slopes has 3 methods. Of the 15 that aren't close to zero, they differ on the sign of 3 (the volume of the charge -1, the shift of (+1/0) from the valence band and the shift of (+1/0) from the conduction band), and their range is a median 45% of the largest size. They differ on the order of the charges' volumes.", "series_in_HSE06": {"hydrostatic_pressure": {"volume_change_%": [-1.5, 0.0, 1.5], "pressure_GPa": [2.91, 0.0, -3.05], "band_gap_eV": [5.294, 5.296, 5.311], "charge_+1": {"change_in_formation_energy_meV": [-41, 0, 14], "the_same_at_the_conduction_band_meV": [-43, 0, 29], "mean_distance_from_Nb_to_its_7_nearest_O_Å": [2.107, 2.115, 2.124], "mean_distance_from_H_to_its_1_nearest_O_Å": [0.974, 0.975, 0.975]}, "charge_0": {"change_in_formation_energy_meV": [-49, 0, 51], "mean_distance_from_Nb_to_its_1_nearest_H_Å": [1.7, 1.7, 1.7], "mean_distance_from_H_to_its_1_nearest_Nb_Å": [1.7, 1.7, 1.7]}, "charge_-1": {"change_in_formation_energy_meV": [10, 0, 13], "mean_distance_from_Nb_to_its_1_nearest_H_Å": [1.776, 1.779, 1.78], "mean_distance_from_H_to_its_1_nearest_Nb_Å": [1.776, 1.779, 1.78]}, "(+1/0)_above_the_valence_band_eV": [3.643, 3.689], "(0/-1)_above_the_valence_band_eV": [4.296, 4.237, 4.199]}, "biaxial_strain_on_(0 0 1)": {"strain_%": [-2.0, -1.0, 0.0, 1.0, 2.0], "stress_GPa": [-8.19, -4.09, 0.0, 3.97, 7.74], "volume_change_per_unit_strain": 1.05, "band_gap_eV": [5.553, 5.396, 5.296, 5.226, 5.17], "rise_of_the_valence_top_beyond_its_mean_slope_meV": [-42, -12, 0, -10, -36], "charge_+1": {"change_in_formation_energy_meV": [-40, -19, 0, 3, -10], "the_same_at_the_conduction_band_meV": [217, 81, 0, -67, -136], "mean_distance_from_Nb_to_its_7_nearest_O_Å": [2.101, 2.108, 2.115, 2.122, 2.129], "mean_distance_from_H_to_its_1_nearest_O_Å": [0.978, 0.976, 0.975, 0.974, 0.973]}, "charge_0": {"change_in_formation_energy_meV": [70, 25, 0, -18, -33], "mean_distance_from_Nb_to_its_1_nearest_H_Å": [1.716, 1.706, 1.7, 1.697, 1.695], "mean_distance_from_H_to_its_1_nearest_Nb_Å": [1.716, 1.706, 1.7, 1.697, 1.695]}, "charge_-1": {"change_in_formation_energy_meV": [272, 120, 0, -99, -183], "mean_distance_from_Nb_to_its_1_nearest_H_Å": [1.807, 1.79, 1.779, 1.771, 1.764], "mean_distance_from_H_to_its_1_nearest_Nb_Å": [1.807, 1.79, 1.779, 1.771, 1.764]}, "(0/-1)_above_the_valence_band_eV": [4.439, 4.333, 4.237, 4.156, 4.087]}, "uniaxial_stress_along_[1 0 0]": {"strain_%": [-1.0, 0.0, 1.0], "stress_GPa": [-2.3, 0.0, 2.43], "volume_change_per_unit_strain": 0.47, "band_gap_eV": [5.296, 5.296, 5.285], "charge_+1": {"change_in_formation_energy_meV": [-28, 0, 20], "the_same_at_the_conduction_band_meV": [-28, 0, 9], "mean_distance_from_Nb_to_its_7_nearest_O_Å": [2.113, 2.115, 2.117], "mean_distance_from_H_to_its_1_nearest_O_Å": [0.974, 0.975, 0.976]}, "charge_0": {"change_in_formation_energy_meV": [-10, 0, 9], "mean_distance_from_Nb_to_its_1_nearest_H_Å": [1.697, 1.7, 1.704], "mean_distance_from_H_to_its_1_nearest_Nb_Å": [1.697, 1.7, 1.704]}, "charge_-1": {"change_in_formation_energy_meV": [52, 0, -54], "mean_distance_from_Nb_to_its_1_nearest_H_Å": [1.769, 1.779, 1.788], "mean_distance_from_H_to_its_1_nearest_Nb_Å": [1.769, 1.779, 1.788]}, "(0/-1)_above_the_valence_band_eV": [4.299, 4.237, 4.174]}}, "run_times": ["HSE06 relaxation and search for lower states of the perfect supercell, in the DFT code (144 atoms): 37 s on one H200.", "HSE06 relaxation and search for lower states, in the DFT code, 3 runs (145 atoms): 34 to 49 s each on one H100.", "HSE06 relaxations and searches for lower states under strain of the perfect supercell, in the DFT code, 2 runs (144 atoms): 54 to 107 s each on one H100.", "HSE06 relaxations and searches for lower states under strain of the perfect supercell, in the DFT code (144 atoms): 51 s on one H200.", "HSE06 relaxations and searches for lower states under strain, in the DFT code, 3 runs (145 atoms): 223 to 261 s each on one H100.", "DD-r²SCAN relaxation and search for lower states of the perfect supercell, in the DFT code (144 atoms): 49 s on one H200.", "DD-r²SCAN relaxation and search for lower states, in the DFT code, 3 runs (145 atoms): 43 to 54 s each on one H100.", "r²SCAN relaxation and search for lower states of the perfect supercell, in the DFT code (144 atoms): 147 s on 8 vCPUs (AMD EPYC).", "r²SCAN relaxation and search for lower states, in the DFT code, 3 runs (145 atoms): 330 to 381 s each on 8 vCPUs (AMD EPYC 9755)."]}